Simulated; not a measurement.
{"material": "P4₁2₁2 TeO₂(100) on P2₁/c La₂SiO₅(10-1)", "family": "junctions of semiconductors and insulators", "design": {"substrate": "La2SiO5", "film": "TeO2", "fit": 1}, "method": "One abrupt interface between two stoichiometric slabs in vacuum, at 0 K, with the film strained to the substrate. Indices are on the axes of each space group's standard setting. Each crystal was relaxed beforehand in r²SCAN+rVV10 in VASP. The learned potential PET-MAD ranked its faces and endings, and with D3 chose the arrangement, and but for magnetic metals and some other magnets set the film's thinning and inner displacements and each slab's far face, which DFT holds as they are. r²SCAN+rVV10 in our DFT code (PAW, 480 eV, dipole correction) relaxed up to 6 Å on each side of the interface, and the same atoms of each slab alone, for up to three pairs of endings. The values are those of the pair with the highest work of separation less the cost of its two cuts, which is the potential's less what the bare slabs gain in DFT. Band edges are those of the unstrained bulk crystals in HSE06, plus any spin–orbit shift from r²SCAN in VASP, lined up by the atoms' potentials in each slab's middle, and followed to the interface along any field there.", "check_against_measurements": {"summary": "The valence offsets were compared with published measurements on 103 pairs, whatever face was measured, and the conduction offsets on 40, many of them derived from measured gaps. They were 0.91 and 0.93 eV off (root mean square). Half of the valence offsets were within 0.38 eV, but 19 missed by over 1 eV, and the worst by 3.9 eV. Sorted afterwards, those with a face that is said to be made neutral by a partly filled plane, or with a warning of a field, did no better than predicting no change, and those with a gap of over 6 eV were about 1.2 eV off. The work and the dipole are unchecked. About a fifth of the library was added after this comparison: most of its magnets, ordered alloys and semimetals, every crystal of over 24 atoms, and those with Pr, Nd or a noble gas.", "properties": {"valence offset": {"bar": "missed, with a mean error in a change of 0.92 eV, against a bar of 0.35 and 1.76 for predicting no change", "least_change_taken_as_resolved": "0.95 eV"}, "conduction offset": {"bar": "missed, with a mean error in a change of 0.70 eV, against a bar of 0.35 and 1.42 for predicting no change", "least_change_taken_as_resolved": "0.95 eV"}}}, "warnings": ["Only those faces of La₂SiO₅ that have small cells were tried, so it may have one of lower energy.", "Nothing tests how far the two crystals would react in time, or whether this interface could be grown. Other faces, endings or oxygen contents can give very different values."], "caution": "Some of these results are doubtful; see the notes after them.", "substrate": {"formula": "La2SiO5", "space_group": "P2_1/c", "lattice_lengths_A": [9.279, 7.502, 7.012], "face": "(10-1)", "cells_in_the_ending": 1, "outer_planes_before_relaxing": "O₂, O₃ at 0.4 Å, La₂Si at 1.0 Å, La₂Si at 1.3 Å", "on_the_relaxed_bare_face": "each element's outermost atom lies at a depth of 0.0 Å for O, 0.9 Å for La and 1.0 Å for Si", "hse06_gap_eV": 6.24, "r2scan_rvv10_gap_without_spin_orbit_coupling_eV": 5.07, "spin_orbit_coupling_included": true, "bare_ionisation_energy_eV": 6.97, "bare_electron_affinity_eV": 0.72}, "film": {"formula": "TeO2", "space_group": "P4_12_12", "lattice_lengths_A": [4.776, 4.776, 7.6], "face": "(100)", "cells_in_the_ending": 1, "outer_planes_before_relaxing": "Te, O at 0.5 Å, O₂ at 1.1 Å, O at 1.6 Å (the cut goes through a plane of Te₂, and leaves it partly filled, with Te)", "on_the_relaxed_bare_face": "each element's outermost atom lies at a depth of 0.0 Å for Te and 0.2 Å for O", "note": "The lattice lengths are the unstrained crystal's, and the bare levels the strained film's.", "hse06_gap_eV": 4.13, "r2scan_rvv10_gap_without_spin_orbit_coupling_eV": 3.46, "spin_orbit_coupling_included": true, "bare_ionisation_energy_eV": 6.56, "bare_electron_affinity_eV": 2.44}, "fit": "2 cells of TeO₂(100) on 1 of La₂SiO₅(10-1), with [001] along [010], in 72.6 Å² and 192 atoms; the film is strained by +1.4% and −1.3% in the plane and −0.6% along its normal", "values": {"valence_offset_eV": 0.22, "conduction_offset_eV": -1.9, "work_of_separation_J_per_m2": 0.76, "shortest_distance_across_A": 2.14, "interface_dipole_eV": -0.18, "alignment": "straddling (type I), with the lower conduction edge in TeO₂ and the higher valence edge in TeO₂"}, "standard_errors": {}, "definitions": {"valence_offset_eV": "The film's valence edge less the substrate's.", "conduction_offset_eV": "The film's conduction edge less the substrate's.", "work_of_separation_J_per_m2": "The energy to part the interface into two relaxed slabs, with the film still strained.", "shortest_distance_across_A": "The shortest distance between an atom of the substrate and one of the film.", "interface_dipole_eV": "How far joining raises the film's levels against the substrate's, from where a common vacuum level puts them."}, "search": ["the learned potential PET-MAD, with D3's dispersion, relaxed 32 placings, and has a work of separation of 0.79 J/m² for this one", "La₂SiO₅ ends, before relaxing and in one cell of its face, in O₂, O₃ at 0.4 Å, La₂Si at 1.0 Å, La₂Si at 1.3 Å", "TeO₂ ends, before relaxing and in one cell of its face, in Te, O at 0.5 Å, O₂ at 1.1 Å, O at 1.6 Å (the cut goes through a plane of Te₂, and leaves it partly filled, with Te)", "TeO₂ is chiral, and the search may have laid it in either hand"], "other_endings": [], "bonding": "shortest distance across 2.14 Å (Te–O, the film's atom first); contacts within 1.17 times their covalent radii and 0.7 Å of both atoms' shortest: Te–O 1.4 per nm² at 2.14 Å, O–La 5.5 per nm² at 2.51–2.87 Å", "structure": {"cell_A": [[7.502, 0.0, 0.0], [0.0, 9.682, 0.0], [0.0, 0.0, 51.2]], "symbols": "O O O O O La La Si Si La La O O O O O O O O O O La La Si Si La La O O O O O O O O O O La La Si Si La La O O O O O O O O O O La La Si Si La La O O O O O O O O O O La La Si Si La La O O O O O O O O O O La La Si Si La La O O O O O Te O O O O Te Te O O O O Te Te O O O O Te Te O O O O Te Te O O O O Te Te O O O O Te Te O O O O Te Te O O O O Te Te O O O O Te Te O O O O Te Te O O O O Te Te O O O O Te Te O O O O Te Te O O O O Te Te O O O O Te Te O O O O Te", "substrate_atoms": 96, "positions_from_the_learned_potential_A": [[0.63, 5.78, 6.64], [3.93, 2.33, 6.91], [2.77, 9.48, 7.07], [5.67, 4.46, 7.19], [6.58, 9.47, 7.29], [2.7, 4.43, 7.48], [0.91, 8.07, 7.56], [6.99, 5.23, 7.68], [3.11, 1.22, 7.77], [4.74, 8.19, 7.97], [6.19, 2.09, 7.96], [2.89, 6.65, 8.26], [1.83, 2.0, 8.37], [6.57, 6.59, 8.53], [0.35, 4.16, 8.59], [4.26, 0.77, 8.89], [3.22, 4.27, 9.76], [7.19, 0.87, 10.06], [0.99, 8.15, 10.06], [5.61, 2.99, 10.23], [4.7, 7.98, 10.32], [1.1, 2.95, 10.57], [2.81, 6.58, 10.7], [4.33, 3.73, 10.85], [0.56, 9.49, 10.92], [6.57, 6.62, 11.06], [4.9, 0.58, 11.2], [0.97, 5.25, 11.47], [1.84, 0.55, 11.56], [4.74, 5.08, 11.68], [3.47, 2.67, 11.75], [6.97, 8.92, 12.01], [0.53, 2.81, 12.95], [4.03, 9.06, 13.21], [2.76, 6.65, 13.28], [5.65, 1.49, 13.42], [6.55, 6.49, 13.5], [2.6, 1.5, 13.78], [0.94, 5.1, 13.9], [6.92, 2.26, 14.03], [3.17, 8.0, 14.12], [4.69, 5.16, 14.25], [6.35, 8.77, 14.36], [2.8, 3.77, 14.65], [1.89, 8.77, 14.73], [6.51, 3.61, 14.87], [0.28, 1.21, 14.94], [4.28, 7.45, 15.2], [3.22, 1.35, 16.14], [7.22, 7.59, 16.39], [0.99, 5.19, 16.46], [5.61, 0.03, 16.6], [4.7, 5.03, 16.68], [1.15, 0.03, 16.97], [2.82, 3.64, 17.08], [4.34, 0.79, 17.22], [0.58, 6.54, 17.3], [6.57, 3.7, 17.44], [4.91, 7.3, 17.55], [0.95, 2.31, 17.84], [1.86, 7.31, 17.92], [4.74, 2.14, 18.05], [3.47, 9.42, 18.12], [6.97, 5.98, 18.38], [0.53, 9.56, 19.32], [4.03, 6.1, 19.57], [2.83, 3.69, 19.68], [5.67, 8.23, 19.77], [6.56, 3.57, 19.85], [2.61, 8.23, 20.14], [0.95, 2.16, 20.26], [6.93, 9.01, 20.42], [3.2, 5.05, 20.51], [4.74, 2.25, 20.73], [6.37, 5.85, 20.72], [2.84, 0.83, 20.98], [1.88, 5.77, 21.09], [6.51, 0.64, 21.28], [0.32, 7.92, 21.27], [4.31, 4.58, 21.63], [3.27, 7.98, 22.39], [7.2, 4.62, 22.69], [0.94, 2.19, 22.73], [5.71, 6.78, 23.0], [4.64, 2.21, 23.19], [1.21, 6.7, 23.31], [2.81, 0.68, 23.37], [4.41, 7.57, 23.51], [0.48, 3.49, 23.58], [6.62, 0.69, 24.11], [5.09, 4.47, 23.98], [0.97, 8.91, 24.1], [1.74, 4.29, 24.21], [4.73, 9.0, 24.21], [3.57, 6.54, 24.47], [6.89, 3.01, 24.66], [5.83, 8.2, 44.56], [4.73, 0.02, 44.37], [2.47, 1.56, 43.59], [7.43, 8.8, 43.82], [5.31, 2.35, 43.02], [3.88, 0.99, 42.59], [0.39, 0.74, 42.38], [1.78, 9.32, 41.73], [3.57, 2.53, 41.19], [6.44, 0.09, 41.32], [0.73, 2.04, 40.76], [2.15, 3.13, 40.11], [5.91, 8.25, 39.97], [4.51, 9.39, 39.38], [2.6, 1.47, 38.88], [7.34, 8.84, 38.88], [5.45, 2.11, 38.28], [4.02, 0.95, 37.74], [0.28, 0.76, 37.52], [1.66, 9.29, 36.95], [3.56, 2.64, 36.5], [6.32, 0.12, 36.5], [0.72, 2.0, 35.89], [2.14, 3.17, 35.37], [5.89, 8.2, 35.15], [4.5, 9.35, 34.58], [2.6, 1.47, 34.13], [7.34, 8.84, 34.13], [5.45, 2.11, 33.53], [4.02, 0.95, 32.99], [0.28, 0.76, 32.77], [1.66, 9.29, 32.2], [3.56, 2.64, 31.75], [6.32, 0.12, 31.75], [0.7, 2.04, 31.12], [2.17, 3.13, 30.57], [5.84, 8.19, 30.48], [4.37, 9.14, 29.8], [2.69, 1.39, 29.52], [7.13, 8.87, 29.2], [5.65, 1.69, 28.95], [4.02, 0.98, 28.24], [0.04, 0.72, 28.02], [1.51, 9.13, 27.55], [3.75, 2.78, 27.48], [6.47, 0.37, 26.57], [2.06, 1.78, 25.51], [2.65, 3.46, 25.99], [5.83, 3.36, 44.56], [4.73, 4.86, 44.37], [2.47, 6.4, 43.59], [7.43, 3.96, 43.82], [5.31, 7.19, 43.02], [3.88, 5.83, 42.59], [0.39, 5.58, 42.38], [1.78, 4.47, 41.73], [3.57, 7.37, 41.19], [6.44, 4.93, 41.32], [0.73, 6.88, 40.76], [2.15, 7.98, 40.11], [5.91, 3.41, 39.97], [4.51, 4.55, 39.38], [2.6, 6.31, 38.88], [7.34, 4.0, 38.88], [5.45, 6.95, 38.28], [4.02, 5.79, 37.74], [0.28, 5.6, 37.52], [1.66, 4.45, 36.95], [3.56, 7.49, 36.5], [6.32, 4.96, 36.5], [0.72, 6.84, 35.89], [2.14, 8.01, 35.37], [5.89, 3.36, 35.15], [4.5, 4.51, 34.58], [2.6, 6.31, 34.13], [7.34, 4.0, 34.13], [5.45, 6.95, 33.53], [4.02, 5.79, 32.99], [0.28, 5.6, 32.77], [1.66, 4.45, 32.2], [3.56, 7.49, 31.75], [6.32, 4.96, 31.75], [0.69, 6.87, 31.15], [2.15, 7.97, 30.57], [5.92, 3.41, 30.43], [4.41, 4.34, 29.82], [2.65, 6.26, 29.47], [7.15, 4.07, 29.14], [5.6, 6.66, 28.96], [4.05, 5.83, 28.26], [0.05, 5.49, 27.67], [1.21, 3.95, 27.15], [3.72, 7.57, 27.33], [6.16, 5.21, 26.5], [1.22, 6.69, 26.03], [2.38, 8.18, 26.1]], "relaxed_positions_A": [[0.63, 5.78, 6.64], [3.93, 2.33, 6.91], [2.77, 9.48, 7.07], [5.67, 4.46, 7.19], [6.58, 9.47, 7.29], [2.7, 4.43, 7.48], [0.91, 8.07, 7.56], [6.99, 5.23, 7.68], [3.11, 1.22, 7.77], [4.74, 8.19, 7.97], [6.19, 2.09, 7.96], [2.89, 6.65, 8.26], [1.83, 2.0, 8.37], [6.57, 6.59, 8.53], [0.35, 4.16, 8.59], [4.26, 0.77, 8.89], [3.22, 4.27, 9.76], [7.19, 0.87, 10.06], [0.99, 8.15, 10.06], [5.61, 2.99, 10.23], [4.7, 7.98, 10.32], [1.1, 2.95, 10.57], [2.81, 6.58, 10.7], [4.33, 3.73, 10.85], [0.56, 9.49, 10.92], [6.57, 6.62, 11.06], [4.9, 0.58, 11.2], [0.97, 5.25, 11.47], [1.84, 0.55, 11.56], [4.74, 5.08, 11.68], [3.47, 2.67, 11.75], [6.97, 8.92, 12.01], [0.53, 2.81, 12.95], [4.03, 9.06, 13.21], [2.76, 6.65, 13.28], [5.65, 1.49, 13.42], [6.55, 6.49, 13.5], [2.6, 1.5, 13.78], [0.94, 5.1, 13.9], [6.92, 2.26, 14.03], [3.17, 8.0, 14.12], [4.69, 5.16, 14.25], [6.35, 8.77, 14.36], [2.8, 3.77, 14.65], [1.89, 8.77, 14.73], [6.51, 3.61, 14.87], [0.28, 1.21, 14.94], [4.28, 7.45, 15.2], [3.22, 1.35, 16.14], [7.22, 7.59, 16.39], [0.99, 5.19, 16.46], [5.61, 0.03, 16.6], [4.7, 5.03, 16.68], [1.15, 0.03, 16.97], [2.82, 3.64, 17.08], [4.34, 0.79, 17.22], [0.58, 6.54, 17.3], [6.57, 3.7, 17.44], [4.91, 7.3, 17.55], [0.95, 2.31, 17.84], [1.86, 7.31, 17.92], [4.74, 2.14, 18.05], [3.47, 9.42, 18.12], [6.97, 5.98, 18.38], [0.53, 9.56, 19.32], [4.03, 6.11, 19.58], [2.82, 3.69, 19.69], [5.67, 8.23, 19.8], [6.57, 3.56, 19.87], [2.6, 8.23, 20.13], [0.96, 2.15, 20.25], [6.93, 9.01, 20.43], [3.19, 5.05, 20.52], [4.74, 2.25, 20.71], [6.36, 5.85, 20.7], [2.85, 0.84, 21.0], [1.88, 5.78, 21.1], [6.51, 0.65, 21.3], [0.32, 7.93, 21.28], [4.31, 4.57, 21.63], [3.27, 7.98, 22.41], [7.22, 4.63, 22.7], [0.95, 2.19, 22.74], [5.71, 6.76, 23.03], [4.64, 2.21, 23.2], [1.21, 6.7, 23.31], [2.83, 0.69, 23.37], [4.41, 7.57, 23.53], [0.5, 3.49, 23.58], [6.63, 0.7, 24.1], [5.09, 4.47, 23.97], [0.99, 8.9, 24.16], [1.76, 4.3, 24.23], [4.75, 9.01, 24.22], [3.55, 6.56, 24.5], [6.9, 3.02, 24.67], [5.82, 8.22, 44.56], [4.72, 0.03, 44.36], [2.46, 1.57, 43.59], [7.42, 8.81, 43.82], [5.3, 2.36, 43.02], [3.87, 1.0, 42.59], [0.38, 0.75, 42.38], [1.77, 9.33, 41.73], [3.56, 2.54, 41.19], [6.43, 0.1, 41.32], [0.72, 2.05, 40.76], [2.14, 3.15, 40.11], [5.9, 8.26, 39.97], [4.5, 9.4, 39.38], [2.59, 1.48, 38.88], [7.33, 8.85, 38.88], [5.44, 2.12, 38.28], [4.01, 0.96, 37.74], [0.27, 0.77, 37.52], [1.65, 9.3, 36.95], [3.55, 2.66, 36.5], [6.31, 0.13, 36.5], [0.71, 2.01, 35.89], [2.13, 3.18, 35.37], [5.88, 8.21, 35.15], [4.49, 9.36, 34.58], [2.59, 1.48, 34.13], [7.33, 8.85, 34.13], [5.44, 2.12, 33.53], [4.01, 0.96, 32.99], [0.27, 0.77, 32.77], [1.65, 9.3, 32.2], [3.55, 2.66, 31.75], [6.31, 0.13, 31.75], [0.7, 2.04, 31.13], [2.16, 3.13, 30.57], [5.83, 8.21, 30.47], [4.36, 9.16, 29.83], [2.66, 1.41, 29.51], [7.11, 8.9, 29.21], [5.63, 1.71, 28.96], [4.01, 1.0, 28.25], [0.04, 0.73, 28.02], [1.49, 9.16, 27.53], [3.74, 2.78, 27.47], [6.46, 0.39, 26.59], [2.07, 1.81, 25.51], [2.66, 3.49, 25.99], [5.82, 3.37, 44.56], [4.72, 4.87, 44.36], [2.46, 6.41, 43.59], [7.42, 3.97, 43.82], [5.3, 7.2, 43.02], [3.87, 5.84, 42.59], [0.38, 5.6, 42.38], [1.77, 4.49, 41.73], [3.56, 7.38, 41.19], [6.43, 4.94, 41.32], [0.72, 6.89, 40.76], [2.14, 7.99, 40.11], [5.9, 3.42, 39.97], [4.5, 4.56, 39.38], [2.59, 6.32, 38.88], [7.33, 4.01, 38.88], [5.44, 6.96, 38.28], [4.01, 5.8, 37.74], [0.27, 5.61, 37.52], [1.65, 4.46, 36.95], [3.55, 7.5, 36.5], [6.31, 4.97, 36.5], [0.71, 6.85, 35.89], [2.13, 8.02, 35.37], [5.88, 3.37, 35.15], [4.49, 4.52, 34.58], [2.59, 6.32, 34.13], [7.33, 4.01, 34.13], [5.44, 6.96, 33.53], [4.01, 5.8, 32.99], [0.27, 5.61, 32.77], [1.65, 4.46, 32.2], [3.55, 7.5, 31.75], [6.31, 4.97, 31.75], [0.68, 6.89, 31.16], [2.14, 7.97, 30.57], [5.91, 3.42, 30.44], [4.41, 4.36, 29.83], [2.62, 6.25, 29.49], [7.13, 4.09, 29.15], [5.56, 6.68, 28.99], [4.03, 5.85, 28.27], [0.06, 5.5, 27.67], [1.22, 3.98, 27.16], [3.67, 7.57, 27.37], [6.16, 5.21, 26.53], [1.2, 6.71, 26.05], [2.37, 8.19, 26.09]], "largest_force_eV_per_A": 0.16}, "notes_on_the_results": {"warnings": ["The slab of TeO₂ carries a field, by which its levels are put 0.19 eV lower at the interface than in its middle. The values are less sure for that.", "TeO₂'s bare levels, and so the dipole, are those of its partly filled plane, and may be far from a real surface's. So may the line-up, where the crystals hardly bond.", "The joined cell has rearranged, moving an atom of O in TeO₂ by 1.6 Å, and another search could end elsewhere.", "The crystals have begun to react or mix, and the values include that. These atoms have lost at least half of their shortest bonds to their own crystal, and are bonded to the other: 1 O of TeO₂ (from Te to La)."]}, "run_times": ["structure search with the learned potential PET-MAD and D3 (192 atoms): 853 s on 16 vCPUs (AMD EPYC).", "r²SCAN+rVV10 potentials and edges of a bulk crystal in our DFT code, 2 runs (12 to 32 atoms): 5 to 19 s each on 16 vCPUs (AMD EPYC, Intel Xeon).", "HSE06 band edges of a bulk crystal in our DFT code (32 atoms): 12 s on 60 vCPUs (AMD EPYC).", "HSE06 band edges of a bulk crystal in our DFT code (12 atoms): 10 s on 16 vCPUs (AMD EPYC).", "r²SCAN+rVV10 relaxation of a slab in our DFT code, 3 runs (96 to 192 atoms): 59 to 469 s each on 16 vCPUs (AMD EPYC).", "r²SCAN+rVV10 single point of a slab in our DFT code, 3 runs (96 to 192 atoms): 61 to 172 s each on 16 vCPUs (AMD EPYC, Intel Xeon)."]}